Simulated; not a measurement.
{"formula": "Cs2CeNi3S6", "space_group": "Fmmm", "property": "magnetic ground state among collinear orders", "method": {"name": "r²SCAN+rVV10", "program": "dft", "known_error": "On compounds of Ce, Yb and the actinides in our tests, it told rightly whether a magnet has a net moment or is an antiferromagnet in 29 of 41, and gave moments to 30 of 43 that have no magnetic order. Its competing phases and elements may have used any of our builds. Put on one zero, their energies agreed within 0.13 meV per atom in nine of ten, but about one magnetic run in fifty ended in another state."}, "notes": ["r²SCAN leaves the 4f electron of trivalent Ce at the Fermi level, which can make an insulator a metal. A partly filled 4f shell has several states in r²SCAN, and a calculation can end in one that is up to 0.1 eV per atom above the lowest."], "caution": "Some of these results are doubtful; see the notes after them.", "values": {"magnetic_order": "none", "kind_of_order_is_decided_in_this_method": true, "net_moment_μB_per_formula_unit": 0.0}, "structure": {"cell": {"a": 9.515, "b": 14.955, "c": 16.593}, "sites": [["Cs", "8f", 0.25, 0.25, 0.25], ["Cs", "8h", 0, 0.2145, 0], ["Ce", "8i", 0, 0, 0.3324], ["Ni", "8g", 0.3101, 0, 0], ["Ni", "16n", 0.1548, 0, 0.151], ["S", "16m", 0, 0.0996, 0.1915], ["S", "32p", 0.2055, 0.1008, 0.4042]], "relaxed_in": "r²SCAN+rVV10", "starting_structure": "a guess, made by putting other elements into another crystal's structure, and relaxing or resizing it with learned potentials"}, "ground_state": {"method": "r²SCAN+rVV10", "program": "dft", "energy_above_hull_meV_per_atom": 10}, "notes_on_the_results": {"notes": ["No lower state came from starting with parallel spins.", "At its size, the gap in r²SCAN+rVV10 is typically 20 to 40% too narrow, by our tests, and can be under half the real one.", "Its Ce comes out tetravalent, with no moment, which is doubtful in a compound without N, O, F or Cl: in our tests Ce was trivalent in all 30 such compounds that had a gap and a measured structure, though most of their formulas ask for that. So the real crystal, if it exists, may have moments on Ce, and then a narrower gap or none, whatever the method's usual error."]}}